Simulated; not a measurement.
{"series": "Wet etching by OH⁻, with 3 further water molecules: Si–H, with H or GeH₃ on the centre", "what_changes": "the number of GeH₃ groups on the centre", "about": "These values are gathered from the members' own records, and the series may have further members that aren't given here. A pair of members is compared in the methods that have both. The methods disagree on it if two put it in opposite orders, each by more than any stated margin, and it's otherwise too close to tell if one is within that margin. Signs are counted likewise. A percentage is null where the mean size is within the margin. Agreement between methods doesn't show that they're right.", "quantities": [{"quantity": "the free-energy barrier at 25 °C, in kJ/mol, as the largest rise from the separate reactants, their complex or an intermediate", "methods_and_checks": ["Each cluster is a free molecule, whose name gives the bond that breaks after a dash, or as atoms 1 and 2 of its SMILES, and one step's rate isn't a film's etch rate. The functionals' values are def2-TZVPD single points by PySCF 2.15.1, in SMD water unless another continuum is named, on B3LYP-D4's structures, which a learned potential proposed, and with B3LYP-D4's vibrations. Any CCSD(T) is Psi4 1.11's DLPNO, with MP2's correction to the basis limit and ωB97M-V's solvation. The separate reactants are the cluster alone, and the etchant with its waters, each at 1 mol/L but for water, which is pure. Every method's barrier is along the path whose top is the lowest found by ωB97M-V, though it may start from a minimum beside that path, and every method's highest free energy is on that same path, which needn't be the lowest by the other methods. These calculations missed their check against measurements. ωB97M-V's barriers are 13 kJ/mol (17%) off on average for molecules in water, and order 49 of 53 clearly different pairs rightly, but its differences are about as far off as the measured ones are large. Against films' etch rates it's 27 kJ/mol (30%) off for Si, Ge and their compounds, and 44 (54%) too low for metals' oxides. It orders only 24 of 35 clear pairs of films rightly, and wrongly makes nitride faster than silica in dilute HF, and Ge slower than Si in H₂O₂.", "Water's own path also runs in such a bath, so a barrier above water's doesn't mean that this etchant slows the step."], "members": [{"member": "SiH₃–H", "note": "Associative.", "ωB97M-V": 65.7, "PBE0-D3(BJ)": 63.9, "r²SCAN-D4": 60.7, "LC-ωPBE-D3(BJ)": 72.5, "CCSD(T)": 73.6, "ωB97M-V in C-PCM": 63.8}, {"member": "SiH₂(GeH₃)–H", "note": "Associative.", "ωB97M-V": 67.8, "PBE0-D3(BJ)": 66.3, "r²SCAN-D4": 63.5, "LC-ωPBE-D3(BJ)": 75.1, "CCSD(T)": 75.9, "ωB97M-V in C-PCM": 65.2}, {"member": "SiH(GeH₃)₂–H", "note": "Associative.", "ωB97M-V": 71.3, "PBE0-D3(BJ)": 70.4, "r²SCAN-D4": 67.6, "LC-ωPBE-D3(BJ)": 78.9, "CCSD(T)": 80.7, "ωB97M-V in C-PCM": 69.4}, {"member": "Si(GeH₃)₃–H", "note": "Associative.", "ωB97M-V": 78.4, "PBE0-D3(BJ)": 78.2, "r²SCAN-D4": 75.0, "LC-ωPBE-D3(BJ)": 87.1, "ωB97M-V in C-PCM": 74.6}], "agreement": {"margin": 4.0, "all methods": {"on_each_member's_sign": {"agree": 4, "disagree": 0}, "on_each_pair's_order": {"agree": 4, "disagree": 0, "too_close_to_tell": 2}}, "PBE0-D3(BJ) against ωB97M-V": {"on_each_member's_sign": {"agree": 4, "disagree": 0}, "on_each_pair's_order": {"agree": 4, "disagree": 0, "too_close_to_tell": 2}, "mean_difference": -1.1, "mean_absolute_difference_as_percent_of_the_mean_size": 1.6, "mean_absolute_difference_in_changes_between_members_as_percent_of_their_mean_size": 13.0}, "r²SCAN-D4 against ωB97M-V": {"on_each_member's_sign": {"agree": 4, "disagree": 0}, "on_each_pair's_order": {"agree": 4, "disagree": 0, "too_close_to_tell": 2}, "mean_difference": -4.1, "mean_absolute_difference_as_percent_of_the_mean_size": 5.8, "mean_absolute_difference_in_changes_between_members_as_percent_of_their_mean_size": 13.0}, "LC-ωPBE-D3(BJ) against ωB97M-V": {"on_each_member's_sign": {"agree": 4, "disagree": 0}, "on_each_pair's_order": {"agree": 4, "disagree": 0, "too_close_to_tell": 2}, "mean_difference": 7.6, "mean_absolute_difference_as_percent_of_the_mean_size": 10.7, "mean_absolute_difference_in_changes_between_members_as_percent_of_their_mean_size": 14.4}, "ωB97M-V in C-PCM against ωB97M-V": {"on_each_member's_sign": {"agree": 4, "disagree": 0}, "on_each_pair's_order": {"agree": 4, "disagree": 0, "too_close_to_tell": 2}, "mean_difference": -2.55, "mean_absolute_difference_as_percent_of_the_mean_size": 3.6, "mean_absolute_difference_in_changes_between_members_as_percent_of_their_mean_size": 15.4}, "CCSD(T) against ωB97M-V": {"on_each_member's_sign": {"agree": 3, "disagree": 0}, "on_each_pair's_order": {"agree": 1, "disagree": 0, "too_close_to_tell": 2}, "mean_difference": 8.47, "mean_absolute_difference_as_percent_of_the_mean_size": 12.4, "mean_absolute_difference_in_changes_between_members_as_percent_of_their_mean_size": null}}}, {"quantity": "the path's highest free energy above the separate reactants at 25 °C, in kJ/mol", "methods_and_checks": ["Each cluster is a free molecule, whose name gives the bond that breaks after a dash, or as atoms 1 and 2 of its SMILES, and one step's rate isn't a film's etch rate. The functionals' values are def2-TZVPD single points by PySCF 2.15.1, in SMD water unless another continuum is named, on B3LYP-D4's structures, which a learned potential proposed, and with B3LYP-D4's vibrations. Any CCSD(T) is Psi4 1.11's DLPNO, with MP2's correction to the basis limit and ωB97M-V's solvation. The separate reactants are the cluster alone, and the etchant with its waters, each at 1 mol/L but for water, which is pure. Every method's barrier is along the path whose top is the lowest found by ωB97M-V, though it may start from a minimum beside that path, and every method's highest free energy is on that same path, which needn't be the lowest by the other methods. These calculations missed their check against measurements. ωB97M-V's barriers are 13 kJ/mol (17%) off on average for molecules in water, and order 49 of 53 clearly different pairs rightly, but its differences are about as far off as the measured ones are large. Against films' etch rates it's 27 kJ/mol (30%) off for Si, Ge and their compounds, and 44 (54%) too low for metals' oxides. It orders only 24 of 35 clear pairs of films rightly, and wrongly makes nitride faster than silica in dilute HF, and Ge slower than Si in H₂O₂.", "Water's own path also runs in such a bath, so a barrier above water's doesn't mean that this etchant slows the step."], "members": [{"member": "SiH₃–H", "ωB97M-V": 65.7, "PBE0-D3(BJ)": 63.9, "r²SCAN-D4": 60.7, "LC-ωPBE-D3(BJ)": 72.5, "CCSD(T)": 73.6, "ωB97M-V in C-PCM": 63.8}, {"member": "SiH₂(GeH₃)–H", "ωB97M-V": 67.8, "PBE0-D3(BJ)": 66.3, "r²SCAN-D4": 63.5, "LC-ωPBE-D3(BJ)": 75.1, "CCSD(T)": 75.9, "ωB97M-V in C-PCM": 65.2}, {"member": "SiH(GeH₃)₂–H", "ωB97M-V": 71.3, "PBE0-D3(BJ)": 70.4, "r²SCAN-D4": 67.6, "LC-ωPBE-D3(BJ)": 78.9, "CCSD(T)": 80.7, "ωB97M-V in C-PCM": 69.4}, {"member": "Si(GeH₃)₃–H", "ωB97M-V": 78.4, "PBE0-D3(BJ)": 78.2, "r²SCAN-D4": 75.0, "LC-ωPBE-D3(BJ)": 87.1, "ωB97M-V in C-PCM": 74.6}], "agreement": {"margin": 4.0, "all methods": {"on_each_member's_sign": {"agree": 4, "disagree": 0}, "on_each_pair's_order": {"agree": 4, "disagree": 0, "too_close_to_tell": 2}}, "PBE0-D3(BJ) against ωB97M-V": {"on_each_member's_sign": {"agree": 4, "disagree": 0}, "on_each_pair's_order": {"agree": 4, "disagree": 0, "too_close_to_tell": 2}, "mean_difference": -1.1, "mean_absolute_difference_as_percent_of_the_mean_size": 1.6, "mean_absolute_difference_in_changes_between_members_as_percent_of_their_mean_size": 13.0}, "r²SCAN-D4 against ωB97M-V": {"on_each_member's_sign": {"agree": 4, "disagree": 0}, "on_each_pair's_order": {"agree": 4, "disagree": 0, "too_close_to_tell": 2}, "mean_difference": -4.1, "mean_absolute_difference_as_percent_of_the_mean_size": 5.8, "mean_absolute_difference_in_changes_between_members_as_percent_of_their_mean_size": 13.0}, "LC-ωPBE-D3(BJ) against ωB97M-V": {"on_each_member's_sign": {"agree": 4, "disagree": 0}, "on_each_pair's_order": {"agree": 4, "disagree": 0, "too_close_to_tell": 2}, "mean_difference": 7.6, "mean_absolute_difference_as_percent_of_the_mean_size": 10.7, "mean_absolute_difference_in_changes_between_members_as_percent_of_their_mean_size": 14.4}, "ωB97M-V in C-PCM against ωB97M-V": {"on_each_member's_sign": {"agree": 4, "disagree": 0}, "on_each_pair's_order": {"agree": 4, "disagree": 0, "too_close_to_tell": 2}, "mean_difference": -2.55, "mean_absolute_difference_as_percent_of_the_mean_size": 3.6, "mean_absolute_difference_in_changes_between_members_as_percent_of_their_mean_size": 15.4}, "CCSD(T) against ωB97M-V": {"on_each_member's_sign": {"agree": 3, "disagree": 0}, "on_each_pair's_order": {"agree": 1, "disagree": 0, "too_close_to_tell": 2}, "mean_difference": 8.47, "mean_absolute_difference_as_percent_of_the_mean_size": 12.4, "mean_absolute_difference_in_changes_between_members_as_percent_of_their_mean_size": null}}}]}